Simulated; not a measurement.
{"material": "P-3m1 Mg₃Nb₆O₁₁(11-20) on F-43m ZnTe(110)", "family": "junctions of semiconductors and insulators", "design": {"substrate": "ZnTe", "film": "Mg3Nb6O11", "fit": 1}, "method": "One abrupt interface between two stoichiometric slabs in vacuum, at 0 K, with the film strained to the substrate. Indices are on the axes of each space group's standard setting. Each crystal was relaxed beforehand in r²SCAN+rVV10 in VASP. The learned potential PET-MAD ranked its faces and endings, and with D3 chose the arrangement, and but for magnetic metals and some other magnets set the film's thinning and inner displacements and each slab's far face, which DFT holds as they are. r²SCAN+rVV10 in our DFT code (PAW, 480 eV, dipole correction) relaxed up to 6 Å on each side of the interface, and the same atoms of each slab alone, for up to three pairs of endings. The values are those of the pair with the highest work of separation less the cost of its two cuts, which is the potential's less what the bare slabs gain in DFT. Band edges are those of the unstrained bulk crystals in HSE06, plus any spin–orbit shift from r²SCAN in VASP, lined up by the atoms' potentials in each slab's middle, and followed to the interface along any field there.", "check_against_measurements": {"summary": "The valence offsets were compared with published measurements on 103 pairs, whatever face was measured, and the conduction offsets on 40, many of them derived from measured gaps. They were 0.91 and 0.93 eV off (root mean square). Half of the valence offsets were within 0.38 eV, but 19 missed by over 1 eV, and the worst by 3.9 eV. Sorted afterwards, those with a face that is said to be made neutral by a partly filled plane, or with a warning of a field, did no better than predicting no change, and those with a gap of over 6 eV were about 1.2 eV off. The work and the dipole are unchecked. About a fifth of the library was added after this comparison: most of its magnets, ordered alloys and semimetals, every crystal of over 24 atoms, and those with Pr, Nd or a noble gas.", "properties": {"valence offset": {"bar": "missed, with a mean error in a change of 0.92 eV, against a bar of 0.35 and 1.76 for predicting no change", "least_change_taken_as_resolved": "0.95 eV"}, "conduction offset": {"bar": "missed, with a mean error in a change of 0.70 eV, against a bar of 0.35 and 1.42 for predicting no change", "least_change_taken_as_resolved": "0.95 eV"}}}, "known_limit": "Our DFT code often warns that a k-mesh, which is shifted off Γ, lacks the crystal's symmetry. For 107 bulk crystals with that warning, the HSE06 gaps were within 0.1 eV of VASP's. Its effect on the slabs is untested.", "warnings": ["Nothing tests how far the two crystals would react in time, or whether this interface could be grown. Other faces, endings or oxygen contents can give very different values."], "caution": "Some of these results are doubtful; see the notes after them.", "substrate": {"formula": "ZnTe", "space_group": "F-43m", "lattice_lengths_A": [6.085, 6.085, 6.085], "face": "(110)", "cells_in_the_ending": 1, "outer_planes_before_relaxing": "ZnTe, ZnTe at 2.2 Å", "on_the_relaxed_bare_face": "each element's outermost atom lies at a depth of 0.0 Å for Te and 0.7 Å for Zn", "hse06_gap_eV": 2.03, "r2scan_rvv10_gap_without_spin_orbit_coupling_eV": 1.83, "spin_orbit_coupling_included": true, "bare_ionisation_energy_eV": 5.37, "bare_electron_affinity_eV": 3.34}, "film": {"formula": "Mg3Nb6O11", "space_group": "P-3m1", "lattice_lengths_A": [6.031, 6.031, 7.445], "face": "(11-20)", "cells_in_the_ending": 1, "outer_planes_before_relaxing": "Nb₂O₃, Mg₃Nb₂O₅ at 1.5 Å, Nb₄O₆ at 3.0 Å (the cut goes through a plane of Nb₄O₆, and leaves it partly filled, with Nb₂O₃)", "on_the_relaxed_bare_face": "each element's outermost atom lies at a depth of 0.0 Å for O, 0.2 Å for Nb and 1.6 Å for Mg", "note": "The lattice lengths are the unstrained crystal's, and the bare levels the strained film's.", "hse06_gap_eV": 1.18, "r2scan_rvv10_gap_without_spin_orbit_coupling_eV": 0.48, "spin_orbit_coupling_included": true, "bare_ionisation_energy_eV": 4.1, "bare_electron_affinity_eV": 2.92}, "fit": "1 cell of Mg₃Nb₆O₁₁(11-20) on 3 of ZnTe(110), with [0001] along [1-1-2], in 78.6 Å² and 214 atoms; the film is strained by +0.9% and +0.1% in the plane and −0.4% along its normal", "values": {"valence_offset_eV": 0.68, "conduction_offset_eV": -0.17, "work_of_separation_J_per_m2": 1.2, "shortest_distance_across_A": 1.96, "interface_dipole_eV": -0.59, "alignment": "straddling (type I), with the lower conduction edge in Mg₃Nb₆O₁₁ and the higher valence edge in Mg₃Nb₆O₁₁"}, "standard_errors": {}, "definitions": {"valence_offset_eV": "The film's valence edge less the substrate's.", "conduction_offset_eV": "The film's conduction edge less the substrate's.", "work_of_separation_J_per_m2": "The energy to part the interface into two relaxed slabs, with the film still strained.", "shortest_distance_across_A": "The shortest distance between an atom of the substrate and one of the film.", "interface_dipole_eV": "How far joining raises the film's levels against the substrate's, from where a common vacuum level puts them."}, "search": ["the learned potential PET-MAD, with D3's dispersion, relaxed 64 placings of 2 pairs of endings, and has a work of separation of 1.26 J/m² for this one", "ZnTe ends, before relaxing and in one cell of its face, in ZnTe, ZnTe at 2.2 Å", "Mg₃Nb₆O₁₁ ends, before relaxing and in one cell of its face, in Nb₂O₃, Mg₃Nb₂O₅ at 1.5 Å, Nb₄O₆ at 3.0 Å (the cut goes through a plane of Nb₄O₆, and leaves it partly filled, with Nb₂O₃)"], "other_endings": ["in the same DFT with Mg₃Nb₆O₁₁ ending in Nb₂O₃, Mg₃Nb₂O₅ at 1.6 Å (the cut goes through a plane of Nb₄O₆, and leaves it partly filled, with Nb₂O₃), which ranks 0.30 J/m² behind: valence offset +0.47 eV, conduction offset −0.38 eV, dipole −0.89 eV and work of separation 0.72 J/m², with a bare ionisation energy of 4.01 eV for Mg₃Nb₆O₁₁ and O–Zn nearest across (its joined cell's furthest atom, of Nb, moved 0.50 Å; less sure, for a field in a slab, next to no gap in the joined cell, states deep in a bare slab's gap and a rearranged bare slab)"], "bonding": "shortest distance across 1.96 Å (O–Zn, the film's atom first); contacts within 1.17 times their covalent radii and 0.7 Å of both atoms' shortest: O–Zn 6.4 per nm² at 1.96–2.16 Å, Nb–Te 5.1 per nm² at 2.83–3.36 Å, Mg–Te 2.5 per nm² at 2.95–2.99 Å, Nb–Zn 1.3 per nm² at 3.29 Å", "structure": {"cell_A": [[4.303, 6.085, 0.0], [-8.606, 6.085, 0.0], [0.0, 0.0, 56.0]], "symbols": "Zn Te Zn Te Zn Te Zn Te Zn Te Zn Te Zn Te Zn Te Zn Te Zn Te Zn Te Zn Te Zn Te Zn Te Zn Te Zn Te Zn Te Zn Te Zn Te Zn Te Zn Te Zn Te Zn Te Zn Te Zn Te Zn Te Zn Te O O O Nb Nb Mg Mg Mg Nb Nb O O O O O Nb Nb O O O O O O Nb Nb Mg Mg Mg Nb Nb O O O O O Nb Nb O O O O O O Nb Nb Mg Mg Mg Nb Nb O O O O O Nb Nb O O O O O O Nb Nb Mg Mg Mg Nb Nb O O O O O Nb Nb O O O O O O Nb Nb Mg Mg Mg Nb Nb O O O O O Nb Nb O O O O O O Nb Nb Mg Mg Mg Nb Nb O O O O O Nb Nb O O O O O O Nb Nb Mg Mg Mg Nb Nb O O O O O Nb Nb O O O O O O Nb Nb Mg Mg Mg Nb Nb O O O O O Nb Nb O O O", "substrate_atoms": 54, "positions_from_the_learned_potential_A": [[-4.31, 5.62, 7.37], [-2.15, 10.49, 6.64], [-2.15, 9.14, 8.9], [-4.31, 7.61, 9.0], [-4.3, 12.16, 11.15], [-2.15, 10.63, 11.11], [-2.15, 9.13, 13.27], [-4.3, 7.61, 13.27], [-4.3, 6.09, 15.42], [-2.15, 10.65, 15.42], [-2.15, 9.13, 17.58], [-4.3, 7.61, 17.58], [-4.29, 6.06, 19.7], [-6.47, 4.63, 19.58], [-2.02, 8.9, 21.45], [-4.35, 7.75, 21.76], [-3.74, 6.71, 24.0], [-6.33, 4.68, 23.2], [-4.31, 11.7, 7.37], [2.15, 4.4, 6.64], [2.15, 3.06, 8.9], [-0.0, 1.53, 9.0], [0.0, 6.07, 11.15], [2.15, 4.55, 11.11], [-6.45, 9.13, 13.27], [-0.0, 1.52, 13.27], [0.0, 0.0, 15.42], [2.15, 4.56, 15.42], [2.15, 3.04, 17.58], [-0.0, 1.52, 17.58], [-0.02, 0.1, 19.83], [2.18, 4.57, 19.75], [2.03, 3.18, 21.98], [-0.02, 1.54, 22.1], [-8.47, 6.18, 24.47], [2.14, 4.65, 24.22], [-0.01, 5.62, 7.37], [-2.15, 4.4, 6.64], [-2.15, 3.06, 8.9], [-0.0, 7.61, 9.0], [-4.3, 6.07, 11.15], [-2.15, 4.55, 11.11], [-2.15, 3.04, 13.27], [0.0, 7.61, 13.27], [-0.0, 6.09, 15.42], [-2.15, 4.56, 15.42], [-2.15, 3.04, 17.58], [-0.0, 7.61, 17.58], [0.04, 6.09, 19.74], [-2.13, 4.58, 19.72], [-2.16, 3.06, 21.86], [0.1, 7.51, 21.96], [0.28, 6.57, 24.65], [-2.02, 4.73, 23.92], [-4.26, 11.9, 49.36], [-1.1, 3.52, 49.09], [1.62, 4.74, 49.16], [1.04, 6.58, 49.08], [-0.57, 1.57, 49.15], [0.27, 4.08, 47.74], [-2.28, 6.37, 47.47], [-5.92, 7.81, 47.5], [-2.52, 2.99, 47.79], [3.15, 5.22, 47.92], [-3.37, 4.87, 47.74], [-4.79, 9.31, 47.66], [-1.91, 10.11, 47.6], [-0.41, 6.14, 47.77], [0.84, 2.1, 47.78], [-0.6, 1.47, 46.39], [1.1, 6.67, 46.4], [1.66, 4.67, 46.38], [-1.18, 3.48, 46.34], [0.25, 8.64, 46.25], [-4.07, 11.67, 46.29], [-5.44, 6.52, 46.18], [-2.68, 7.69, 46.15], [-3.24, 9.7, 46.25], [-4.9, 4.5, 46.26], [-4.06, 7.11, 44.73], [2.03, 3.54, 44.78], [-1.53, 4.63, 44.72], [-6.87, 5.91, 44.76], [-1.24, 8.3, 44.76], [0.89, 1.91, 44.8], [-0.38, 6.23, 44.8], [2.4, 7.09, 44.78], [-4.66, 9.09, 44.74], [-3.44, 5.13, 44.77], [-4.88, 4.53, 43.38], [-3.22, 9.69, 43.37], [-2.64, 7.69, 43.36], [-5.46, 6.53, 43.36], [-4.05, 11.67, 43.26], [0.25, 8.63, 43.27], [-1.16, 3.48, 43.18], [1.66, 4.65, 43.18], [1.08, 6.65, 43.16], [-0.58, 1.48, 43.16], [0.25, 4.06, 41.77], [-2.28, 6.55, 41.77], [-5.82, 7.67, 41.77], [-2.55, 2.89, 41.77], [3.05, 5.24, 41.77], [-3.42, 4.94, 41.77], [-4.68, 9.27, 41.77], [-1.9, 10.15, 41.76], [-0.35, 6.06, 41.76], [0.85, 2.07, 41.77], [-0.58, 1.48, 40.37], [1.08, 6.65, 40.37], [1.66, 4.65, 40.35], [-1.16, 3.49, 40.36], [0.25, 8.63, 40.26], [-4.05, 11.67, 40.26], [-5.46, 6.53, 40.18], [-2.65, 7.69, 40.18], [-3.22, 9.69, 40.16], [-4.89, 4.52, 40.16], [-4.05, 7.11, 38.76], [2.02, 3.51, 38.76], [-1.52, 4.62, 38.76], [-6.85, 5.93, 38.76], [-1.25, 8.28, 38.76], [0.89, 1.9, 38.76], [-0.38, 6.23, 38.76], [2.4, 7.11, 38.76], [-4.65, 9.11, 38.76], [-3.45, 5.11, 38.76], [-4.88, 4.53, 37.37], [-3.22, 9.69, 37.36], [-2.64, 7.69, 37.35], [-5.46, 6.53, 37.35], [-4.05, 11.67, 37.26], [0.25, 8.63, 37.26], [-1.16, 3.48, 37.17], [1.66, 4.65, 37.17], [1.08, 6.65, 37.15], [-0.58, 1.48, 37.16], [0.25, 4.06, 35.76], [-2.28, 6.55, 35.76], [-5.82, 7.67, 35.76], [-2.55, 2.89, 35.76], [3.05, 5.24, 35.76], [-3.42, 4.94, 35.76], [-4.68, 9.27, 35.76], [-1.9, 10.15, 35.76], [-0.35, 6.06, 35.76], [0.85, 2.07, 35.76], [-0.58, 1.48, 34.36], [1.08, 6.65, 34.36], [1.66, 4.65, 34.34], [-1.16, 3.49, 34.35], [0.25, 8.63, 34.25], [-4.05, 11.67, 34.25], [-5.46, 6.53, 34.17], [-2.65, 7.69, 34.17], [-3.22, 9.69, 34.15], [-4.89, 4.52, 34.15], [-4.05, 7.11, 32.75], [2.02, 3.51, 32.75], [-1.52, 4.62, 32.75], [-6.85, 5.93, 32.75], [-1.25, 8.28, 32.75], [0.89, 1.9, 32.75], [-0.38, 6.23, 32.75], [2.4, 7.11, 32.75], [-4.65, 9.11, 32.75], [-3.45, 5.11, 32.76], [-4.88, 4.53, 31.36], [-3.22, 9.69, 31.35], [-2.64, 7.69, 31.34], [-5.46, 6.53, 31.34], [-4.05, 11.67, 31.25], [0.25, 8.63, 31.25], [-1.16, 3.48, 31.16], [1.66, 4.65, 31.16], [1.08, 6.65, 31.14], [-0.58, 1.48, 31.15], [0.26, 4.07, 29.74], [-2.27, 6.54, 29.77], [-5.84, 7.69, 29.77], [-2.55, 2.87, 29.75], [3.06, 5.26, 29.74], [-3.39, 4.92, 29.8], [-4.69, 9.3, 29.78], [-1.91, 10.15, 29.77], [-0.34, 6.05, 29.75], [0.84, 2.09, 29.79], [-0.54, 1.47, 28.23], [1.1, 6.64, 28.24], [1.66, 4.64, 28.32], [-1.13, 3.48, 28.31], [0.21, 8.58, 28.29], [-4.0, 11.71, 28.27], [-5.4, 6.48, 28.28], [-2.65, 7.74, 28.25], [-3.24, 9.75, 28.17], [-4.86, 4.5, 28.2], [-4.03, 7.12, 26.93], [2.04, 3.45, 26.77], [-1.52, 4.63, 26.74], [-6.74, 5.98, 26.7], [-1.28, 8.26, 26.75], [1.04, 1.82, 26.89], [-0.39, 6.23, 26.67], [2.42, 7.14, 26.89], [-4.66, 9.13, 26.86], [-3.41, 5.07, 26.9], [-4.69, 4.35, 25.4], [-3.31, 9.76, 25.4], [-2.78, 7.78, 25.42], [-5.22, 6.48, 25.48], [0.06, 8.5, 25.26]], "relaxed_positions_A": [[-4.31, 5.62, 7.37], [-2.15, 10.49, 6.64], [-2.15, 9.14, 8.9], [-4.31, 7.61, 9.0], [-4.3, 12.16, 11.15], [-2.15, 10.63, 11.11], [-2.15, 9.13, 13.27], [-4.3, 7.61, 13.27], [-4.3, 6.09, 15.42], [-2.15, 10.65, 15.42], [-2.15, 9.13, 17.58], [-4.3, 7.61, 17.58], [-4.3, 6.06, 19.71], [-6.48, 4.61, 19.6], [-2.08, 8.86, 21.46], [-4.36, 7.66, 21.86], [-3.74, 6.57, 24.13], [-6.34, 4.62, 23.33], [-4.31, 11.7, 7.37], [2.15, 4.4, 6.64], [2.15, 3.06, 8.9], [-0.0, 1.53, 9.0], [0.0, 6.07, 11.15], [2.15, 4.55, 11.11], [-6.45, 9.13, 13.27], [0.0, 1.52, 13.27], [0.0, 0.0, 15.42], [2.15, 4.56, 15.42], [2.15, 3.04, 17.58], [0.0, 1.52, 17.58], [-0.02, 0.07, 19.77], [2.15, 4.6, 19.76], [2.14, 3.18, 21.98], [-0.08, 1.72, 21.89], [-8.53, 5.93, 23.59], [2.32, 4.6, 24.39], [-0.01, 5.62, 7.37], [-2.15, 4.4, 6.64], [-2.15, 3.06, 8.9], [-0.0, 7.61, 9.0], [-4.3, 6.07, 11.15], [-2.15, 4.55, 11.11], [-2.15, 3.04, 13.27], [0.0, 7.61, 13.27], [0.0, 6.09, 15.42], [-2.15, 4.56, 15.42], [-2.15, 3.04, 17.58], [0.0, 7.61, 17.58], [-0.01, 6.16, 19.79], [-2.15, 4.57, 19.74], [-2.43, 3.12, 21.94], [-0.02, 7.44, 22.04], [1.08, 6.73, 25.51], [-2.07, 4.59, 24.07], [-4.26, 11.77, 49.55], [-1.1, 3.39, 49.28], [1.63, 4.6, 49.34], [1.04, 6.45, 49.26], [-0.57, 1.44, 49.34], [0.27, 3.95, 47.93], [-2.28, 6.24, 47.65], [-5.91, 7.68, 47.69], [-2.51, 2.86, 47.97], [3.15, 5.08, 48.1], [-3.37, 4.74, 47.92], [-4.79, 9.18, 47.85], [-1.9, 9.97, 47.79], [-0.41, 6.01, 47.96], [0.84, 1.97, 47.96], [-0.59, 1.34, 46.57], [1.11, 6.53, 46.59], [1.66, 4.54, 46.57], [-1.17, 3.35, 46.52], [0.26, 8.51, 46.44], [-4.06, 11.54, 46.48], [-5.44, 6.38, 46.37], [-2.68, 7.56, 46.34], [-3.23, 9.56, 46.44], [-4.89, 4.37, 46.44], [-4.06, 6.98, 44.92], [2.03, 3.41, 44.96], [-1.53, 4.5, 44.91], [-6.86, 5.78, 44.94], [-1.23, 8.17, 44.94], [0.9, 1.78, 44.99], [-0.38, 6.1, 44.98], [2.41, 6.96, 44.97], [-4.66, 8.96, 44.93], [-3.44, 5.0, 44.95], [-4.88, 4.39, 43.56], [-3.21, 9.56, 43.56], [-2.64, 7.56, 43.54], [-5.46, 6.4, 43.55], [-4.04, 11.54, 43.45], [0.25, 8.5, 43.45], [-1.15, 3.35, 43.37], [1.66, 4.52, 43.37], [1.09, 6.52, 43.35], [-0.58, 1.35, 43.35], [0.26, 3.93, 41.95], [-2.28, 6.42, 41.95], [-5.82, 7.53, 41.95], [-2.54, 2.76, 41.95], [3.05, 5.11, 41.95], [-3.41, 4.81, 41.95], [-4.68, 9.14, 41.95], [-1.9, 10.02, 41.95], [-0.34, 5.93, 41.95], [0.86, 1.93, 41.95], [-0.58, 1.35, 40.56], [1.09, 6.52, 40.55], [1.67, 4.51, 40.54], [-1.15, 3.35, 40.54], [0.26, 8.5, 40.45], [-4.05, 11.54, 40.45], [-5.45, 6.4, 40.36], [-2.64, 7.56, 40.36], [-3.22, 9.56, 40.34], [-4.88, 4.39, 40.35], [-4.05, 6.97, 38.95], [2.03, 3.37, 38.95], [-1.51, 4.49, 38.95], [-6.84, 5.8, 38.95], [-1.25, 8.15, 38.95], [0.89, 1.77, 38.95], [-0.38, 6.1, 38.95], [2.41, 6.98, 38.95], [-4.64, 8.97, 38.95], [-3.45, 4.98, 38.95], [-4.88, 4.39, 37.55], [-3.21, 9.56, 37.55], [-2.64, 7.56, 37.53], [-5.46, 6.4, 37.54], [-4.04, 11.54, 37.44], [0.25, 8.5, 37.44], [-1.15, 3.35, 37.36], [1.66, 4.52, 37.36], [1.09, 6.52, 37.34], [-0.58, 1.35, 37.34], [0.26, 3.93, 35.94], [-2.28, 6.42, 35.94], [-5.82, 7.53, 35.94], [-2.54, 2.76, 35.94], [3.05, 5.11, 35.94], [-3.41, 4.81, 35.94], [-4.68, 9.14, 35.94], [-1.9, 10.02, 35.94], [-0.34, 5.93, 35.94], [0.86, 1.93, 35.95], [-0.58, 1.35, 34.55], [1.09, 6.52, 34.54], [1.67, 4.51, 34.53], [-1.15, 3.35, 34.53], [0.26, 8.5, 34.44], [-4.05, 11.54, 34.44], [-5.45, 6.4, 34.35], [-2.64, 7.56, 34.35], [-3.22, 9.56, 34.33], [-4.88, 4.39, 34.34], [-4.05, 6.97, 32.94], [2.03, 3.37, 32.94], [-1.51, 4.49, 32.94], [-6.84, 5.8, 32.94], [-1.25, 8.15, 32.94], [0.89, 1.77, 32.94], [-0.38, 6.1, 32.94], [2.41, 6.98, 32.94], [-4.64, 8.97, 32.94], [-3.45, 4.98, 32.94], [-4.88, 4.39, 31.55], [-3.21, 9.56, 31.54], [-2.64, 7.56, 31.53], [-5.46, 6.4, 31.53], [-4.04, 11.54, 31.43], [0.25, 8.5, 31.44], [-1.15, 3.35, 31.35], [1.66, 4.52, 31.35], [1.09, 6.52, 31.33], [-0.58, 1.35, 31.33], [0.25, 3.93, 29.93], [-2.27, 6.42, 29.96], [-5.85, 7.55, 29.98], [-2.55, 2.75, 29.94], [3.07, 5.12, 29.93], [-3.41, 4.81, 29.96], [-4.68, 9.15, 29.93], [-1.91, 10.02, 29.94], [-0.35, 5.92, 29.95], [0.84, 1.94, 29.93], [-0.6, 1.34, 28.45], [1.1, 6.52, 28.52], [1.66, 4.5, 28.51], [-1.15, 3.36, 28.49], [0.21, 8.47, 28.46], [-4.01, 11.57, 28.43], [-5.45, 6.35, 28.42], [-2.66, 7.59, 28.4], [-3.24, 9.61, 28.33], [-4.87, 4.34, 28.38], [-4.02, 6.97, 27.1], [2.02, 3.26, 27.04], [-1.5, 4.57, 26.96], [-6.74, 5.89, 26.94], [-1.24, 8.14, 26.92], [0.99, 1.64, 26.95], [-0.34, 6.13, 26.88], [2.36, 6.98, 27.0], [-4.67, 8.98, 27.02], [-3.42, 4.97, 27.08], [-4.7, 4.28, 25.61], [-3.35, 9.53, 25.55], [-2.75, 7.65, 25.58], [-5.27, 6.41, 25.65], [0.13, 8.44, 25.48]], "largest_force_eV_per_A": 0.062}, "notes_on_the_results": {"warnings": ["Alone, the slab of Mg₃Nb₆O₁₁ has states deep in its gap, as a face that isn't fully reconstructed does. Its bare levels, the dipole and the work may therefore be far from a real surface's, and so may the line-up where the crystals hardly bond.", "The joined cell has rearranged, moving an atom of Zn in ZnTe by 1.9 Å, and another search could end elsewhere.", "The crystals have begun to react or mix, and the values include that. These atoms have lost at least half of their shortest bonds to their own crystal, and are bonded to the other: 1 Zn of ZnTe (from Te to O)."]}, "run_times": ["structure search with the learned potential PET-MAD and D3 (214 atoms): 447 s on 16 vCPUs (Intel Xeon).", "r²SCAN+rVV10 potentials and edges of a bulk crystal in our DFT code, 2 runs (2 to 20 atoms): 4 to 6 s each on 16 vCPUs (AMD EPYC).", "HSE06 band edges of a bulk crystal in our DFT code, 2 runs (2 to 20 atoms): 12 to 26 s each on 16 vCPUs (AMD EPYC, Intel Xeon).", "r²SCAN+rVV10 relaxation of a slab in our DFT code, 6 runs (54 to 214 atoms): 30 to 3,135 s each on 16 vCPUs (AMD EPYC, Intel Xeon).", "r²SCAN+rVV10 single point of a slab in our DFT code, 5 runs (54 to 214 atoms): 38 to 467 s each on 16 vCPUs (AMD EPYC)."]}